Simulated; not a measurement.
{"material": "P-6m2 WC(10-10) on R-3m GaGeTe(0001)", "family": "metals on semiconductors and insulators", "design": {"substrate": "GaGeTe", "film": "WC", "fit": 1}, "method": "One abrupt interface between two stoichiometric slabs in vacuum, at 0 K, with the film strained to the substrate. Indices are on the axes of each space group's standard setting. Each crystal was relaxed beforehand in r²SCAN+rVV10 in VASP. The learned potential PET-MAD ranked its faces and endings, and with D3 chose the arrangement, and but for magnetic metals and some other magnets set the film's thinning and inner displacements and each slab's far face, which DFT holds as they are. r²SCAN+rVV10 in our DFT code (PAW, 480 eV, dipole correction) relaxed up to 6 Å on each side of the interface, and the same atoms of each slab alone, for up to three pairs of endings. The values are those of the pair with the highest work of separation less the cost of its two cuts, which is the potential's less what the bare slabs gain in DFT. Band edges are those of the unstrained bulk crystals in HSE06, plus any spin–orbit shift from r²SCAN in VASP, lined up by the atoms' potentials in each slab's middle, and followed to the interface along any field there.", "check_against_measurements": {"summary": "The barriers were compared with published measurements on 249 pairs, whatever face was measured and with a pair's two barriers related by its measured gap, and were 0.45 eV off for electrons and 0.53 for holes (root mean square), with the largest misses on wide gaps. Their differences between two substrates under one metal beat predicting none, though for electrons only narrowly without the gaps of over 5 eV, but those between two metals on one substrate didn't: they were 0.44 eV off against 0.38, though 70% of those measured at 0.2 eV or more had the right sign. The works were compared with those of 62 pairs, mostly from liquid drops on ceramics or glass and then raised by 28% (the median by which the solid metals' calculated surface energies exceed their liquids' measured surface tensions), and were 0.76 J/m² too high on average, most of all on nitrides, SiC and diamond, and their differences were worse than predicting none (1.04 against 0.54 J/m²). The dipole is unchecked. Where two metals' barriers were calculated to differ by 0.65 eV or more, the measured difference was typically a third of that, so a ranking of metals is the calculation's, and may not hold in real contacts. The 25 electron barriers that were calculated at 0.6 eV or less, with 1.5 eV or more for holes, were 0.5 eV too low on average. About a fifth of the library was added after this comparison: most of its magnets, ordered alloys and semimetals, every crystal of over 24 atoms, and those with Pr, Nd or a noble gas. Eleven electron barriers with those metals, seven of them Cr's, were then 0.77 eV off, or 0.43 without Cr on BN, which was 2.2 eV too low. Three more were stopped unfinished.", "properties": {"electron barrier": {"bar": "missed, with an error in a change of substrate of 0.63 eV, against a bar of 0.40 and 1.31 for predicting no change", "least_change_taken_as_resolved": "0.65 eV"}, "hole barrier": {"bar": "missed, with an error in a change of substrate of 0.80 eV, against a bar of 0.40 and 1.71 for predicting no change", "least_change_taken_as_resolved": "0.8 eV"}}, "failed": {"a barrier's change between two metals on one substrate": "an error of 0.44 eV, against a bar of 0.40 and 0.38 for predicting no change", "work of separation": "an error in a change of 1.04 J/m², against a bar of 0.45 and 0.54 for predicting no change"}}, "known_limit": "Against measurements of liquid metals on crystals with a gap, this method's works of separation did worse than predicting no change. They are those of ideal, clean faces, and can be many times the measured ones, above all on diamond, SiC and nitrides. Our DFT code often warns that a k-mesh, which is shifted off Γ, lacks the crystal's symmetry. For 107 bulk crystals with that warning, the HSE06 gaps were within 0.1 eV of VASP's. Its effect on the slabs is untested.", "warnings": ["Spin–orbit coupling may close or invert GaGeTe's gap, which these edges don't allow for, so they may be out by a few tenths of an eV.", "Nothing tests how far the two crystals would react in time, or whether this interface could be grown. Other faces, endings or oxygen contents can give very different values."], "caution": "Some of these results are doubtful; see the notes after them.", "substrate": {"formula": "GaGeTe", "space_group": "R-3m", "lattice_lengths_A": [4.054, 4.054, 35.182], "face": "(0001)", "cells_in_the_ending": 1, "outer_planes_before_relaxing": "Te, Ga at 1.3 Å", "on_the_relaxed_bare_face": "each element's outermost atom lies at a depth of 0.0 Å for Te, 1.3 Å for Ga and 3.7 Å for Ge", "hse06_gap_eV": 0.8, "r2scan_rvv10_gap_without_spin_orbit_coupling_eV": 0.51, "spin_orbit_coupling_included": true, "bare_ionisation_energy_eV": 4.62, "bare_electron_affinity_eV": 3.82}, "film": {"formula": "WC", "space_group": "P-6m2", "lattice_lengths_A": [2.905, 2.905, 2.833], "face": "(10-10)", "cells_in_the_ending": 1, "outer_planes_before_relaxing": "C, W at 0.8 Å, C at 2.5 Å", "on_the_relaxed_bare_face": "each element's outermost atom lies at a depth of 0.0 Å for C and 0.6 Å for W", "note": "The lattice lengths are the unstrained crystal's, and the bare levels the strained film's.", "bare_work_function_eV": 5.43}, "fit": "5 cells of WC(10-10) on 3 of GaGeTe(0001), with [1-213] along [1-210], in 42.7 Å² and 86 atoms; the film is strained by +4.2% and −0.4% in the plane and −1.2% along its normal", "values": {"electron_barrier_eV": 0.95, "hole_barrier_eV": -0.15, "work_of_separation_J_per_m2": 0.35, "shortest_distance_across_A": 3.21, "interface_dipole_eV": 0.65}, "standard_errors": {"electron_barrier_eV": 0.2, "hole_barrier_eV": 0.2, "interface_dipole_eV": 0.2}, "definitions": {"electron_barrier_eV": "The substrate's conduction edge less the Fermi level.", "hole_barrier_eV": "The Fermi level less the substrate's valence edge.", "work_of_separation_J_per_m2": "The energy to part the interface into two relaxed slabs, with the film still strained.", "shortest_distance_across_A": "The shortest distance between an atom of the substrate and one of the film.", "interface_dipole_eV": "How far joining raises the film's levels against the substrate's, from where a common vacuum level puts them.", "standard_errors": "Rough allowances for tied endings, a field in a slab, charge in r²SCAN's bands or a semimetal's gap on the k-mesh. They aren't statistical, and leave out the method's own error."}, "search": ["the learned potential PET-MAD, with D3's dispersion, relaxed 32 placings, and has a work of separation of 0.29 J/m² for this one", "GaGeTe ends, before relaxing and in one cell of its face, in Te, Ga at 1.3 Å", "WC ends, before relaxing and in one cell of its face, in C, W at 0.8 Å, C at 2.5 Å"], "other_endings": [], "bonding": "shortest distance across 3.21 Å (C–Te, the film's atom first); contacts within 1.17 times their covalent radii and 0.7 Å of both atoms' shortest: none", "structure": {"cell_A": [[4.054, 0.0, 0.0], [-2.027, 10.532, 0.0], [0.0, 0.0, 48.0]], "symbols": "Te Ga Ge Ge Ga Te Te Ga Ge Ge Ga Te Te Ga Ge Ge Ga Te Te Ga Ge Ge Ga Te Te Ga Ge Ge Ga Te Te Ga Ge Ge Ga Te W C W C W C W C W C W C W C W C W C W C W C W C W C W C W C W C W C W C W C W C W C W C W C W C W C", "substrate_atoms": 36, "positions_from_the_learned_potential_A": [[0.01, 0.0, 6.98], [2.03, 1.17, 8.24], [2.03, 1.17, 10.66], [0.0, 2.34, 11.47], [-0.0, 2.34, 13.9], [2.03, 3.51, 15.16], [0.0, 2.34, 18.72], [2.03, 3.51, 19.98], [2.03, 3.51, 22.41], [2.02, 1.18, 23.21], [2.02, 1.21, 25.64], [-0.01, 2.34, 26.93], [2.03, 3.51, 6.98], [0.01, 4.68, 8.24], [0.0, 4.68, 10.66], [2.03, 5.85, 11.47], [2.03, 5.85, 13.9], [-0.0, 7.02, 15.16], [2.03, 5.85, 18.72], [-0.0, 7.02, 19.98], [-0.0, 7.02, 22.41], [-0.0, 4.68, 23.23], [-0.01, 4.69, 25.68], [2.02, 5.86, 26.94], [0.01, 7.02, 6.98], [2.03, 8.19, 8.24], [2.03, 8.19, 10.66], [0.0, 9.36, 11.47], [-0.0, 9.36, 13.9], [2.03, 10.53, 15.16], [0.0, 9.36, 18.72], [-2.03, 10.53, 19.98], [2.03, 10.53, 22.41], [2.03, 8.18, 23.19], [2.02, 8.16, 25.61], [-0.0, 9.36, 26.79], [-0.01, 7.26, 41.02], [2.01, 7.26, 40.33], [1.0, 6.21, 38.63], [1.0, 8.31, 37.78], [-0.01, 7.26, 36.13], [2.02, 7.25, 35.3], [1.0, 6.2, 33.63], [1.0, 8.31, 32.84], [-0.01, 7.25, 31.11], [2.02, 7.26, 30.55], [2.01, 0.94, 41.02], [-0.01, 0.94, 40.33], [1.0, 10.42, 38.63], [3.03, 1.99, 37.78], [2.01, 0.94, 36.13], [-0.01, 0.94, 35.3], [1.0, 10.42, 33.63], [3.03, 1.99, 32.83], [2.02, 0.95, 31.11], [-0.01, 0.93, 30.54], [2.01, 9.37, 41.02], [-0.01, 9.37, 40.33], [-1.03, 8.31, 38.63], [-1.03, 10.42, 37.78], [2.01, 9.36, 36.13], [-0.01, 9.36, 35.3], [-1.02, 8.31, 33.63], [-1.02, 10.41, 32.84], [2.02, 9.36, 31.12], [-0.01, 9.36, 30.55], [2.01, 5.15, 41.02], [-0.01, 5.15, 40.33], [3.03, 4.1, 38.63], [-1.03, 6.2, 37.78], [2.01, 5.15, 36.13], [-0.01, 5.15, 35.3], [3.03, 4.1, 33.63], [-1.02, 6.2, 32.83], [2.02, 5.15, 31.1], [-0.01, 5.15, 30.54], [-0.01, 3.05, 41.02], [2.01, 3.05, 40.33], [1.0, 1.99, 38.63], [1.0, 4.1, 37.78], [-0.01, 3.04, 36.13], [2.02, 3.04, 35.3], [1.01, 1.99, 33.63], [1.0, 4.09, 32.82], [-0.01, 3.05, 31.1], [2.02, 3.04, 30.54]], "relaxed_positions_A": [[0.01, 0.0, 6.98], [2.03, 1.17, 8.24], [2.03, 1.17, 10.66], [0.0, 2.34, 11.47], [0.0, 2.34, 13.9], [2.03, 3.51, 15.16], [0.0, 2.34, 18.72], [2.03, 3.51, 19.98], [2.03, 3.51, 22.41], [2.03, 1.17, 23.21], [2.03, 1.19, 25.64], [0.01, 2.36, 26.89], [2.03, 3.51, 6.98], [0.01, 4.68, 8.24], [0.0, 4.68, 10.66], [2.03, 5.85, 11.47], [2.03, 5.85, 13.9], [0.0, 7.02, 15.16], [2.03, 5.85, 18.72], [0.0, 7.02, 19.98], [0.0, 7.02, 22.41], [-0.0, 4.68, 23.2], [0.0, 4.69, 25.62], [2.03, 5.85, 26.88], [0.01, 7.02, 6.98], [2.03, 8.19, 8.24], [2.03, 8.19, 10.66], [0.0, 9.36, 11.47], [0.0, 9.36, 13.9], [2.03, 10.53, 15.16], [0.0, 9.36, 18.72], [-2.03, 10.53, 19.98], [2.03, 10.53, 22.41], [2.03, 8.19, 23.2], [2.03, 8.2, 25.64], [0.0, 9.37, 26.89], [-0.01, 7.26, 40.57], [2.02, 7.26, 39.88], [1.01, 6.2, 38.18], [1.01, 8.31, 37.33], [-0.01, 7.26, 35.68], [2.02, 7.25, 34.85], [1.01, 6.2, 33.18], [1.01, 8.3, 32.37], [-0.0, 7.24, 30.67], [2.03, 7.28, 30.08], [2.02, 0.94, 40.57], [-0.01, 0.94, 39.88], [1.01, 10.42, 38.18], [3.03, 1.99, 37.33], [2.02, 0.94, 35.68], [-0.0, 0.93, 34.85], [1.01, 10.42, 33.18], [3.04, 1.99, 32.36], [2.02, 0.94, 30.66], [-0.01, 0.91, 30.06], [2.02, 9.36, 40.57], [-0.01, 9.36, 39.88], [-1.02, 8.31, 38.18], [-1.02, 10.41, 37.33], [2.02, 9.36, 35.68], [-0.0, 9.36, 34.85], [-1.02, 8.3, 33.18], [-1.02, 10.42, 32.37], [2.02, 9.36, 30.68], [-0.0, 9.36, 30.1], [2.02, 5.15, 40.57], [-0.01, 5.15, 39.88], [3.03, 4.1, 38.18], [-1.02, 6.2, 37.33], [2.02, 5.15, 35.68], [-0.0, 5.15, 34.85], [3.04, 4.09, 33.18], [-1.02, 6.2, 32.36], [2.02, 5.14, 30.66], [-0.0, 5.16, 30.06], [-0.01, 3.05, 40.57], [2.02, 3.04, 39.88], [1.01, 1.99, 38.18], [1.01, 4.09, 37.33], [-0.01, 3.04, 35.68], [2.02, 3.04, 34.85], [1.01, 1.99, 33.18], [1.01, 4.1, 32.35], [-0.0, 3.05, 30.66], [2.02, 3.03, 30.06]], "largest_force_eV_per_A": 0.052}, "notes_on_the_results": {"warnings": ["The Fermi level has reached r²SCAN's own valence band, whose carriers hold it back, so the barriers are less sure. The edges are read just behind the relaxed atoms.", "A negative barrier's size isn't reliable, since the edges were corrected after the charge had settled, and the k-mesh misses the band's extremum. It means that there is little or no barrier, and that the other is about the gap."]}, "run_times": ["structure search with the learned potential PET-MAD and D3 (86 atoms): 221 s on 16 vCPUs (AMD EPYC).", "r²SCAN+rVV10 potentials and edges of a bulk crystal in our DFT code (6 atoms): 5 s on 16 vCPUs (AMD EPYC).", "HSE06 band edges of a bulk crystal in our DFT code (6 atoms): 15 s on 16 vCPUs (AMD EPYC).", "r²SCAN+rVV10 relaxation of a slab in our DFT code, 3 runs (36 to 86 atoms): 48 to 329 s each on 16 vCPUs (AMD EPYC, Intel Xeon).", "r²SCAN+rVV10 single point of a slab in our DFT code, 3 runs (36 to 86 atoms): 33 to 228 s each on 16 vCPUs (AMD EPYC)."]}